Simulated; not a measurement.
{"material": "Pm-3m YMg(110) on Pnma GdAlO₃(001)", "family": "metals on semiconductors and insulators", "design": {"substrate": "GdAlO3", "film": "YMg", "fit": 1}, "method": "One abrupt interface between two stoichiometric slabs in vacuum, at 0 K, with the film strained to the substrate. Indices are on the axes of each space group's standard setting. Each crystal was relaxed beforehand in r²SCAN+rVV10 in VASP. The learned potential PET-MAD ranked its faces and endings, and with D3 chose the arrangement, and but for magnetic metals and some other magnets set the film's thinning and inner displacements and each slab's far face, which DFT holds as they are. r²SCAN+rVV10 in our DFT code (PAW, 480 eV, dipole correction) relaxed up to 6 Å on each side of the interface, and the same atoms of each slab alone, for up to three pairs of endings. The values are those of the pair with the highest work of separation less the cost of its two cuts, which is the potential's less what the bare slabs gain in DFT. Band edges are those of the unstrained bulk crystals in HSE06, plus any spin–orbit shift from r²SCAN in VASP, lined up by the atoms' potentials in each slab's middle, and followed to the interface along any field there.", "check_against_measurements": {"summary": "The barriers were compared with published measurements on 249 pairs, whatever face was measured and with a pair's two barriers related by its measured gap, and were 0.45 eV off for electrons and 0.53 for holes (root mean square), with the largest misses on wide gaps. Their differences between two substrates under one metal beat predicting none, though for electrons only narrowly without the gaps of over 5 eV, but those between two metals on one substrate didn't: they were 0.44 eV off against 0.38, though 70% of those measured at 0.2 eV or more had the right sign. The works were compared with those of 62 pairs, mostly from liquid drops on ceramics or glass and then raised by 28% (the median by which the solid metals' calculated surface energies exceed their liquids' measured surface tensions), and were 0.76 J/m² too high on average, most of all on nitrides, SiC and diamond, and their differences were worse than predicting none (1.04 against 0.54 J/m²). The dipole is unchecked. Where two metals' barriers were calculated to differ by 0.65 eV or more, the measured difference was typically a third of that, so a ranking of metals is the calculation's, and may not hold in real contacts. The 25 electron barriers that were calculated at 0.6 eV or less, with 1.5 eV or more for holes, were 0.5 eV too low on average. About a fifth of the library was added after this comparison: most of its magnets, ordered alloys and semimetals, every crystal of over 24 atoms, and those with Pr, Nd or a noble gas. Eleven electron barriers with those metals, seven of them Cr's, were then 0.77 eV off, or 0.43 without Cr on BN, which was 2.2 eV too low. Three more were stopped unfinished.", "properties": {"electron barrier": {"bar": "missed, with an error in a change of substrate of 0.63 eV, against a bar of 0.40 and 1.31 for predicting no change", "least_change_taken_as_resolved": "0.65 eV"}, "hole barrier": {"bar": "missed, with an error in a change of substrate of 0.80 eV, against a bar of 0.40 and 1.71 for predicting no change", "least_change_taken_as_resolved": "0.8 eV"}}, "failed": {"a barrier's change between two metals on one substrate": "an error of 0.44 eV, against a bar of 0.40 and 0.38 for predicting no change", "work of separation": "an error in a change of 1.04 J/m², against a bar of 0.45 and 0.54 for predicting no change"}}, "known_limit": "Against measurements of liquid metals on crystals with a gap, this method's works of separation did worse than predicting no change. They are those of ideal, clean faces, and can be many times the measured ones, above all on diamond, SiC and nitrides. Where our DFT code holds a lanthanide's 4f shell in the core, it uses pslibrary's PAW files with an added f projector. That projector was set by agreement with VASP, so a repeat in VASP isn't wholly independent.", "warnings": ["The 4f electrons of Gd are held in the core, as for a trivalent atom, by pslibrary's PAW files with an added f projector that was set by agreement with VASP.", "Nothing tests how far the two crystals would react in time, or whether this interface could be grown. Other faces, endings or oxygen contents can give very different values."], "substrate": {"formula": "GdAlO3", "space_group": "Pnma", "lattice_lengths_A": [5.278, 7.403, 5.214], "face": "(001)", "cells_in_the_ending": 1, "outer_planes_before_relaxing": "O₂, O at 0.7 Å, Gd₂Al₂ at 1.1 Å, O at 1.5 Å", "on_the_relaxed_bare_face": "each element's outermost atom lies at a depth of 0.0 Å for O, 0.8 Å for Gd and 1.0 Å for Al", "hse06_gap_eV": 6.84, "r2scan_rvv10_gap_without_spin_orbit_coupling_eV": 5.81, "spin_orbit_coupling_included": true, "bare_ionisation_energy_eV": 7.67, "bare_electron_affinity_eV": 0.83}, "film": {"formula": "YMg", "space_group": "Pm-3m", "lattice_lengths_A": [3.802, 3.802, 3.802], "face": "(110)", "cells_in_the_ending": 1, "outer_planes_before_relaxing": "YMg, YMg at 2.7 Å", "on_the_relaxed_bare_face": "each element's outermost atom lies at a depth of 0.0 Å for Mg and 0.4 Å for Y", "note": "The lattice lengths are the unstrained crystal's, and the bare levels the strained film's.", "bare_work_function_eV": 3.85}, "fit": "2 cells of YMg(110) on 1 of GdAlO₃(001), with [1-10] along [100], in 39.1 Å² and 90 atoms; the film is strained by −1.8% and −2.7% in the plane and +1.2% along its normal", "values": {"electron_barrier_eV": 2.21, "hole_barrier_eV": 4.62, "work_of_separation_J_per_m2": 2.47, "shortest_distance_across_A": 2.12, "interface_dipole_eV": 0.81}, "standard_errors": {}, "definitions": {"electron_barrier_eV": "The substrate's conduction edge less the Fermi level.", "hole_barrier_eV": "The Fermi level less the substrate's valence edge.", "work_of_separation_J_per_m2": "The energy to part the interface into two relaxed slabs, with the film still strained.", "shortest_distance_across_A": "The shortest distance between an atom of the substrate and one of the film.", "interface_dipole_eV": "How far joining raises the film's levels against the substrate's, from where a common vacuum level puts them."}, "search": ["the learned potential PET-MAD, with D3's dispersion, relaxed 32 placings of 2 pairs of endings, and has a work of separation of 2.39 J/m² for this one", "GdAlO₃ ends, before relaxing and in one cell of its face, in O₂, O at 0.7 Å, Gd₂Al₂ at 1.1 Å, O at 1.5 Å", "YMg ends, before relaxing and in one cell of its face, in YMg, YMg at 2.7 Å", "the potential has no spin, and was given Y in place of Gd"], "other_endings": ["in the same DFT with GdAlO₃ ending in O, O at 0.4 Å, O at 1.1 Å, Gd₂Al₂ at 1.5 Å (the cut goes through a plane of O₂, and leaves it partly filled, with O), which ranks 0.17 J/m² behind: electron barrier 2.11 eV, hole barrier 4.72 eV, dipole +0.47 eV and work of separation 2.44 J/m², with a bare ionisation energy of 8.11 eV for GdAlO₃ and Mg–O nearest across (its joined cell's furthest atom, of Y, moved 0.27 Å)"], "bonding": "shortest distance across 2.12 Å (Mg–O, the film's atom first); contacts within 1.17 times their covalent radii and 0.7 Å of both atoms' shortest: Mg–O 5.1 per nm² at 2.12 Å, Y–O 10.2 per nm² at 2.27–2.76 Å", "structure": {"cell_A": [[5.278, 0.0, 0.0], [0.0, 7.403, 0.0], [0.0, 0.0, 43.2]], "symbols": "O O O Gd Al Al Gd O O O O O O Gd Al Al Gd O O O O O O Gd Al Al Gd O O O O O O Gd Al Al Gd O O O O O O Gd Al Al Gd O O O O O O Gd Al Al Gd O O O O O O Gd Al Al Gd O O O Y Mg Y Mg Y Mg Y Mg Y Mg Y Mg Y Mg Y Mg Y Mg Y Mg", "substrate_atoms": 70, "positions_from_the_learned_potential_A": [[1.69, 3.58, 6.63], [1.69, 0.13, 6.63], [5.28, 5.55, 7.18], [2.72, 1.85, 7.47], [0.14, 7.35, 7.6], [0.14, 3.75, 7.6], [2.41, 5.55, 7.43], [5.06, 1.85, 7.68], [3.75, 3.98, 8.56], [3.76, 7.12, 8.57], [1.06, 3.98, 9.15], [1.07, 7.12, 9.15], [2.49, 1.85, 9.68], [4.99, 5.55, 10.04], [2.64, 0.0, 10.11], [2.64, 3.7, 10.11], [0.23, 1.85, 10.18], [2.77, 5.55, 10.54], [4.16, 3.37, 11.2], [4.16, 0.33, 11.2], [1.55, 3.38, 11.64], [1.55, 0.32, 11.64], [0.08, 5.55, 12.31], [2.85, 1.85, 12.66], [0.0, 0.0, 12.71], [0.0, 3.7, 12.71], [2.42, 5.55, 12.76], [5.2, 1.85, 13.1], [3.77, 4.0, 13.82], [3.77, 7.1, 13.82], [1.13, 4.0, 14.19], [1.13, 7.1, 14.19], [2.56, 1.85, 14.92], [5.06, 5.55, 15.26], [2.64, 0.0, 15.31], [2.64, 3.7, 15.31], [0.22, 1.85, 15.36], [2.72, 5.55, 15.71], [4.15, 3.4, 16.43], [4.15, 0.3, 16.43], [1.51, 3.4, 16.8], [1.51, 0.3, 16.8], [0.08, 5.55, 17.52], [2.85, 1.85, 17.87], [0.0, 0.0, 17.92], [0.0, 3.7, 17.92], [2.42, 5.55, 17.97], [5.2, 1.85, 18.32], [3.74, 4.01, 19.01], [3.74, 7.09, 19.01], [1.1, 4.01, 19.44], [1.1, 7.1, 19.44], [2.52, 1.85, 20.13], [5.03, 5.55, 20.45], [2.64, 7.39, 20.51], [2.64, 3.71, 20.51], [0.23, 1.85, 20.55], [2.74, 5.55, 20.9], [4.19, 3.42, 21.58], [4.19, 0.28, 21.58], [1.56, 3.42, 22.05], [1.56, 0.28, 22.05], [0.14, 5.55, 22.78], [2.88, 1.85, 23.0], [0.05, 0.01, 23.13], [0.05, 3.69, 23.12], [2.52, 5.56, 23.13], [5.14, 1.85, 23.41], [3.81, 3.96, 24.24], [3.81, 7.15, 24.24], [5.04, 5.55, 36.41], [2.4, 0.0, 36.57], [2.4, 5.55, 33.86], [5.04, 7.4, 33.77], [5.04, 5.55, 31.11], [2.4, 7.4, 31.11], [2.35, 5.55, 28.46], [4.97, 7.37, 28.36], [5.0, 5.55, 25.55], [2.34, 0.03, 25.78], [5.04, 1.85, 36.41], [2.4, 3.7, 36.57], [2.4, 1.85, 33.86], [5.04, 3.7, 33.77], [5.04, 1.85, 31.11], [2.4, 3.7, 31.11], [2.35, 1.85, 28.45], [4.97, 3.73, 28.36], [5.07, 1.85, 25.66], [2.34, 3.68, 25.77]], "relaxed_positions_A": [[1.69, 3.58, 6.63], [1.69, 0.13, 6.63], [5.28, 5.55, 7.18], [2.72, 1.85, 7.47], [0.14, 7.35, 7.6], [0.14, 3.75, 7.6], [2.41, 5.55, 7.43], [5.06, 1.85, 7.68], [3.75, 3.98, 8.56], [3.76, 7.12, 8.57], [1.06, 3.98, 9.15], [1.07, 7.12, 9.15], [2.49, 1.85, 9.68], [4.99, 5.55, 10.04], [2.64, 0.0, 10.11], [2.64, 3.7, 10.11], [0.23, 1.85, 10.18], [2.77, 5.55, 10.54], [4.16, 3.37, 11.2], [4.16, 0.33, 11.2], [1.55, 3.38, 11.64], [1.55, 0.32, 11.64], [0.08, 5.55, 12.31], [2.85, 1.85, 12.66], [0.0, 0.0, 12.71], [0.0, 3.7, 12.71], [2.42, 5.55, 12.76], [5.2, 1.85, 13.1], [3.77, 4.0, 13.82], [3.77, 7.1, 13.82], [1.13, 4.0, 14.19], [1.13, 7.1, 14.19], [2.56, 1.85, 14.92], [5.06, 5.55, 15.26], [2.64, 0.0, 15.31], [2.64, 3.7, 15.31], [0.22, 1.85, 15.36], [2.72, 5.55, 15.71], [4.15, 3.4, 16.43], [4.15, 0.3, 16.43], [1.51, 3.4, 16.8], [1.51, 0.3, 16.8], [0.08, 5.55, 17.52], [2.85, 1.85, 17.87], [0.0, 0.0, 17.92], [0.0, 3.7, 17.92], [2.42, 5.55, 17.97], [5.2, 1.85, 18.32], [3.77, 4.0, 19.03], [3.77, 7.1, 19.03], [1.13, 3.99, 19.41], [1.13, 7.11, 19.41], [2.57, 1.85, 20.14], [5.06, 5.55, 20.49], [2.64, 7.4, 20.52], [2.64, 3.7, 20.52], [0.2, 1.85, 20.58], [2.7, 5.55, 20.89], [4.16, 3.47, 21.63], [4.16, 0.23, 21.63], [1.52, 3.41, 22.03], [1.52, 0.29, 22.03], [0.12, 5.55, 22.84], [2.78, 1.85, 23.17], [0.01, 0.02, 23.11], [0.01, 3.69, 23.11], [2.52, 5.55, 23.19], [5.15, 1.85, 23.42], [3.85, 3.94, 24.32], [3.85, 7.16, 24.32], [5.04, 5.55, 36.55], [2.4, 0.0, 36.72], [2.41, 5.55, 34.01], [5.05, 7.4, 33.91], [5.04, 5.55, 31.26], [2.4, 7.4, 31.26], [2.4, 5.55, 28.55], [5.05, 7.38, 28.45], [5.05, 5.55, 25.58], [2.42, -0.01, 25.86], [5.04, 1.85, 36.55], [2.4, 3.7, 36.72], [2.41, 1.85, 34.01], [5.05, 3.7, 33.91], [5.04, 1.85, 31.26], [2.4, 3.7, 31.26], [2.42, 1.85, 28.54], [5.05, 3.73, 28.45], [5.17, 1.85, 25.69], [2.42, 3.71, 25.86]], "largest_force_eV_per_A": 0.045}, "run_times": ["structure search with the learned potential PET-MAD and D3 (90 atoms): 215 s on 16 vCPUs (AMD EPYC).", "r²SCAN+rVV10 potentials and edges of a bulk crystal in our DFT code (20 atoms): 5 s on 16 vCPUs (AMD EPYC).", "HSE06 band edges of a bulk crystal in our DFT code (20 atoms): 28 s on 16 vCPUs (AMD EPYC).", "r²SCAN+rVV10 relaxation of a slab in our DFT code, 4 runs (70 to 90 atoms): 554 to 999 s each on 16 vCPUs (Intel Xeon).", "r²SCAN+rVV10 single point of a slab in our DFT code, 4 runs (70 to 90 atoms): 106 to 507 s each on 16 vCPUs (Intel Xeon).", "r²SCAN+rVV10 relaxation of a slab in our DFT code (20 atoms): 40 s on 16 vCPUs (Intel Xeon).", "r²SCAN+rVV10 single point of a slab in our DFT code (20 atoms): 23 s on 16 vCPUs (Intel Xeon)."]}